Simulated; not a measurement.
{"material": "F-43m GaAs(110) on I-4 BAsO₄(100)", "family": "junctions of semiconductors and insulators", "design": {"substrate": "BAsO4", "film": "GaAs", "fit": 1}, "method": "One abrupt interface between two stoichiometric slabs in vacuum, at 0 K, with the film strained to the substrate. Indices are on the axes of each space group's standard setting. Each crystal was relaxed beforehand in r²SCAN+rVV10 in VASP. The learned potential PET-MAD ranked its faces and endings, and with D3 chose the arrangement, and but for magnetic metals and some other magnets set the film's thinning and inner displacements and each slab's far face, which DFT holds as they are. r²SCAN+rVV10 in our DFT code (PAW, 480 eV, dipole correction) relaxed up to 6 Å on each side of the interface, and the same atoms of each slab alone, for up to three pairs of endings. The values are those of the pair with the highest work of separation less the cost of its two cuts, which is the potential's less what the bare slabs gain in DFT. Band edges are those of the unstrained bulk crystals in HSE06, plus any spin–orbit shift from r²SCAN in VASP, lined up by the atoms' potentials in each slab's middle, and followed to the interface along any field there.", "check_against_measurements": {"summary": "The valence offsets were compared with published measurements on 103 pairs, whatever face was measured, and the conduction offsets on 40, many of them derived from measured gaps. They were 0.91 and 0.93 eV off (root mean square). Half of the valence offsets were within 0.38 eV, but 19 missed by over 1 eV, and the worst by 3.9 eV. Sorted afterwards, those with a face that is said to be made neutral by a partly filled plane, or with a warning of a field, did no better than predicting no change, and those with a gap of over 6 eV were about 1.2 eV off. The work and the dipole are unchecked. About a fifth of the library was added after this comparison: most of its magnets, ordered alloys and semimetals, every crystal of over 24 atoms, and those with Pr, Nd or a noble gas.", "properties": {"valence offset": {"bar": "missed, with a mean error in a change of 0.92 eV, against a bar of 0.35 and 1.76 for predicting no change", "least_change_taken_as_resolved": "0.95 eV"}, "conduction offset": {"bar": "missed, with a mean error in a change of 0.70 eV, against a bar of 0.35 and 1.42 for predicting no change", "least_change_taken_as_resolved": "0.95 eV"}}}, "known_limit": "Our DFT code often warns that a k-mesh, which is shifted off Γ, lacks the crystal's symmetry. For 107 bulk crystals with that warning, the HSE06 gaps were within 0.1 eV of VASP's. Its effect on the slabs is untested.", "warnings": ["Nothing tests how far the two crystals would react in time, or whether this interface could be grown. Other faces, endings or oxygen contents can give very different values."], "caution": "Some of these results are doubtful; see the notes after them.", "substrate": {"formula": "BAsO4", "space_group": "I-4", "lattice_lengths_A": [4.447, 4.447, 6.805], "face": "(100)", "cells_in_the_ending": 1, "outer_planes_before_relaxing": "O, O at 0.5 Å, BAs at 1.2 Å, O₂ at 2.1 Å (the cut goes through a plane of O₃, and leaves it partly filled, with O)", "on_the_relaxed_bare_face": "each element's outermost atom lies at a depth of 0.0 Å for O, 1.1 Å for As and 1.6 Å for B", "hse06_gap_eV": 6.74, "r2scan_rvv10_gap_without_spin_orbit_coupling_eV": 5.36, "spin_orbit_coupling_included": true, "bare_ionisation_energy_eV": 11.2, "bare_electron_affinity_eV": 4.46}, "film": {"formula": "GaAs", "space_group": "F-43m", "lattice_lengths_A": [5.65, 5.65, 5.65], "face": "(110)", "cells_in_the_ending": 1, "outer_planes_before_relaxing": "GaAs, GaAs at 2.0 Å", "on_the_relaxed_bare_face": "each element's outermost atom lies at a depth of 0.0 Å for As and 0.7 Å for Ga", "note": "The lattice lengths are the unstrained crystal's, and the bare levels the strained film's.", "hse06_gap_eV": 1.31, "r2scan_rvv10_gap_without_spin_orbit_coupling_eV": 1.02, "spin_orbit_coupling_included": true, "bare_ionisation_energy_eV": 5.18, "bare_electron_affinity_eV": 3.88}, "fit": "4 cells of GaAs(110) on 3 of BAsO₄(100), with [1-10] along [011], in 90.8 Å² and 258 atoms; the film is strained by +4.3% and −3.6% in the plane and +0.3% along its normal", "values": {"valence_offset_eV": 6.11, "conduction_offset_eV": 0.67, "work_of_separation_J_per_m2": 0.13, "shortest_distance_across_A": 2.27, "interface_dipole_eV": 0.09, "alignment": "staggered (type II), with the lower conduction edge in BAsO₄ and the higher valence edge in GaAs"}, "standard_errors": {}, "definitions": {"valence_offset_eV": "The film's valence edge less the substrate's.", "conduction_offset_eV": "The film's conduction edge less the substrate's.", "work_of_separation_J_per_m2": "The energy to part the interface into two relaxed slabs, with the film still strained.", "shortest_distance_across_A": "The shortest distance between an atom of the substrate and one of the film.", "interface_dipole_eV": "How far joining raises the film's levels against the substrate's, from where a common vacuum level puts them."}, "search": ["the learned potential PET-MAD, with D3's dispersion, relaxed 32 placings, and has a work of separation of 0.39 J/m² for this one", "BAsO₄ ends, before relaxing and in one cell of its face, in O, O at 0.5 Å, BAs at 1.2 Å, O₂ at 2.1 Å (the cut goes through a plane of O₃, and leaves it partly filled, with O)", "GaAs ends, before relaxing and in one cell of its face, in GaAs, GaAs at 2.0 Å"], "other_endings": [], "bonding": "shortest distance across 2.27 Å (Ga–O, the film's atom first); contacts within 1.17 times their covalent radii and 0.7 Å of both atoms' shortest: none", "structure": {"cell_A": [[4.447, 6.805, 0.0], [-8.894, 6.805, 0.0], [0.0, 0.0, 60.48]], "symbols": "O O B As O O O O B As O O O O B As O O O O B As O O O O B As O O O O B As O O O O B As O O O O B As O O O O B As O O O O B As O O O O B As O O O O B As O O O O B As O O O O B As O O O O B As O O O O B As O O O O B As O O O O B As O O O O B As O O O O B As O O O O B As O O O O B As O O O O B As O O O O B As O O O O B As O O O O B As O O O O B As O O Ga As Ga As Ga As Ga As Ga As Ga As Ga As Ga As Ga As Ga As Ga As Ga As Ga As Ga As Ga As Ga As Ga As Ga As Ga As Ga As Ga As Ga As Ga As Ga As Ga As Ga As Ga As Ga As Ga As Ga As Ga As Ga As Ga As Ga As Ga As Ga As Ga As Ga As Ga As Ga As Ga As Ga As Ga As Ga As Ga As Ga As Ga As Ga As", "substrate_atoms": 162, "positions_from_the_learned_potential_A": [[-1.49, 10.86, 7.94], [-3.52, 12.74, 8.63], [-4.31, 6.54, 9.57], [-2.17, 11.75, 9.08], [-5.6, 6.2, 9.82], [-3.75, 7.59, 10.28], [-2.9, 11.06, 10.48], [-1.25, 9.41, 10.76], [-2.23, 10.25, 11.46], [-4.48, 8.53, 11.51], [-3.24, 9.44, 12.19], [-1.5, 11.01, 12.49], [-0.73, 7.6, 12.73], [-3.45, 12.81, 12.99], [-4.45, 6.8, 13.72], [-6.67, 5.1, 13.72], [-5.44, 6.01, 14.45], [-3.71, 7.6, 14.71], [-2.96, 11.01, 14.95], [-1.23, 9.41, 15.21], [-2.22, 10.21, 15.94], [-4.45, 8.51, 15.94], [-3.22, 9.41, 16.68], [-1.49, 11.01, 16.94], [-0.73, 7.6, 17.18], [-3.46, 12.81, 17.43], [-4.45, 6.8, 18.17], [-2.22, 11.91, 18.17], [-5.44, 6.01, 18.9], [-3.71, 7.6, 19.16], [-2.96, 11.01, 19.4], [-1.23, 9.41, 19.66], [-2.22, 10.21, 20.39], [-4.45, 8.51, 20.39], [-3.22, 9.41, 21.13], [-1.49, 11.01, 21.38], [-0.73, 7.6, 21.62], [-3.46, 12.81, 21.88], [-4.46, 6.79, 22.58], [-6.67, 5.11, 22.6], [-5.44, 6.01, 23.35], [-3.69, 7.57, 23.61], [-2.97, 11.09, 23.91], [-1.22, 9.56, 24.15], [-2.28, 10.28, 24.88], [-4.42, 8.49, 24.79], [-3.24, 9.41, 25.58], [-1.63, 11.04, 25.99], [-0.68, 7.69, 25.99], [-7.78, 6.34, 26.5], [-4.54, 6.52, 26.83], [-2.35, 11.92, 27.24], [-5.39, 5.97, 27.78], [-3.15, 11.19, 28.5], [-5.94, 10.86, 7.94], [0.92, 5.93, 8.63], [-4.31, 13.34, 9.57], [2.28, 4.95, 9.08], [3.29, 6.2, 9.82], [-8.19, 7.59, 10.28], [1.55, 4.26, 10.48], [-5.69, 9.41, 10.76], [2.21, 3.44, 11.46], [-0.03, 1.73, 11.51], [1.21, 2.64, 12.19], [-5.95, 11.01, 12.49], [-5.18, 7.6, 12.73], [0.99, 6.01, 12.99], [0.0, 0.0, 13.72], [2.22, 5.1, 13.72], [3.46, 6.01, 14.45], [-8.16, 7.6, 14.71], [1.49, 4.2, 14.95], [-5.68, 9.41, 15.21], [2.22, 3.4, 15.94], [0.0, 1.7, 15.94], [1.23, 2.6, 16.68], [-5.94, 11.01, 16.94], [-5.18, 7.6, 17.18], [0.99, 6.01, 17.43], [0.0, 0.0, 18.17], [2.22, 5.1, 18.17], [3.46, 6.01, 18.9], [-8.16, 7.6, 19.16], [1.49, 4.2, 19.4], [-5.68, 9.41, 19.66], [2.22, 3.4, 20.39], [0.0, 1.7, 20.39], [1.23, 2.6, 21.13], [-5.94, 11.01, 21.38], [-5.18, 7.6, 21.62], [0.99, 6.01, 21.88], [4.43, 6.79, 22.59], [2.22, 5.1, 22.59], [3.44, 6.0, 23.34], [-8.17, 7.58, 23.61], [1.5, 4.17, 23.83], [-5.7, 9.33, 24.12], [-6.68, 10.18, 24.82], [-0.0, 1.75, 24.76], [1.21, 2.59, 25.56], [-5.97, 10.97, 25.82], [-5.07, 7.54, 26.09], [1.17, 6.21, 26.25], [4.23, 6.63, 26.72], [2.1, 4.96, 27.08], [3.46, 5.92, 27.61], [1.36, 4.18, 28.29], [-1.49, 4.06, 7.94], [-3.52, 5.93, 8.63], [0.14, 6.54, 9.57], [-2.17, 4.95, 9.08], [-1.15, 6.2, 9.82], [0.7, 7.59, 10.28], [-2.9, 4.26, 10.48], [-1.25, 2.6, 10.76], [-2.23, 3.44, 11.46], [-0.03, 8.53, 11.51], [-3.24, 2.64, 12.19], [-1.5, 4.21, 12.49], [-0.73, 0.8, 12.73], [-3.45, 6.01, 12.99], [0.0, 6.8, 13.72], [-2.22, 5.1, 13.72], [-0.99, 6.01, 14.45], [0.73, 7.6, 14.71], [-2.96, 4.2, 14.95], [-1.23, 2.6, 15.21], [-2.22, 3.4, 15.94], [-0.0, 8.51, 15.94], [-3.22, 2.6, 16.68], [-1.49, 4.2, 16.94], [-0.73, 0.8, 17.18], [-3.46, 6.01, 17.43], [0.0, 6.8, 18.17], [-2.22, 5.1, 18.17], [-0.99, 6.01, 18.9], [0.73, 7.6, 19.16], [-2.96, 4.2, 19.4], [-1.23, 2.6, 19.66], [-2.22, 3.4, 20.39], [0.0, 8.51, 20.39], [-3.22, 2.6, 21.13], [-1.49, 4.2, 21.38], [-0.73, 0.8, 21.62], [-3.46, 6.01, 21.88], [-0.0, 6.81, 22.58], [-2.21, 5.13, 22.59], [-0.98, 6.02, 23.35], [0.75, 7.66, 23.57], [-2.93, 4.27, 23.87], [-1.24, 2.65, 24.07], [-2.21, 3.47, 24.82], [0.05, 8.63, 24.74], [-3.2, 2.67, 25.57], [-1.44, 4.23, 25.83], [-0.78, 0.85, 26.02], [-3.28, 6.07, 26.6], [-0.06, 6.64, 26.61], [-2.05, 4.98, 27.21], [-0.78, 6.04, 27.62], [-2.33, 4.04, 28.52], [-5.96, 4.83, 51.87], [-3.59, 10.59, 52.54], [-4.49, 11.39, 50.38], [-4.52, 3.69, 50.28], [-5.62, 4.61, 48.28], [-3.43, 10.52, 48.31], [-4.5, 11.4, 46.29], [-4.52, 3.71, 46.29], [-5.61, 4.6, 44.29], [-3.41, 10.51, 44.29], [-4.5, 11.4, 42.29], [-4.52, 3.71, 42.29], [-5.61, 4.6, 40.29], [-3.41, 10.51, 40.29], [-4.5, 11.4, 38.28], [-4.52, 3.71, 38.28], [-5.61, 4.6, 36.28], [-3.41, 10.51, 36.28], [-4.55, 11.43, 34.32], [-4.54, 3.7, 34.27], [-5.67, 4.48, 32.24], [-3.74, 10.45, 32.2], [-3.97, 11.99, 30.08], [-4.81, 3.7, 30.16], [-1.51, 1.43, 51.87], [0.86, 7.19, 52.54], [-0.05, 7.98, 50.38], [-0.08, 0.29, 50.28], [-1.17, 1.21, 48.28], [1.02, 7.12, 48.31], [-0.05, 8.0, 46.29], [-0.07, 0.3, 46.29], [-1.16, 1.2, 44.29], [1.04, 7.11, 44.29], [-0.05, 8.0, 42.29], [-0.07, 0.3, 42.29], [-1.16, 1.2, 40.29], [1.04, 7.11, 40.29], [-0.05, 8.0, 38.28], [-0.07, 0.3, 38.28], [-1.16, 1.2, 36.28], [1.04, 7.11, 36.28], [0.01, 8.0, 34.27], [-0.1, 0.32, 34.24], [-1.02, 1.28, 32.14], [1.16, 7.14, 32.23], [-0.45, 8.16, 30.74], [0.07, 0.79, 29.93], [-3.73, 8.23, 51.87], [-5.81, 7.19, 52.54], [-6.72, 7.98, 50.38], [-2.3, 7.09, 50.28], [-3.4, 8.01, 48.28], [-5.65, 7.12, 48.31], [-6.72, 8.0, 46.29], [-2.3, 7.11, 46.29], [-3.39, 8.0, 44.29], [-5.63, 7.11, 44.29], [-6.72, 8.0, 42.29], [-2.3, 7.11, 42.29], [-3.39, 8.0, 40.29], [-5.63, 7.11, 40.29], [-6.72, 8.0, 38.28], [-2.3, 7.11, 38.28], [-3.39, 8.0, 36.28], [-5.63, 7.11, 36.28], [-6.75, 7.99, 34.33], [-2.25, 7.12, 34.27], [-3.35, 7.88, 32.23], [-5.58, 6.98, 32.42], [-6.69, 8.25, 30.77], [-2.53, 7.19, 30.06], [0.72, 4.83, 51.87], [-1.36, 3.79, 52.54], [-2.27, 4.58, 50.38], [2.15, 3.69, 50.28], [1.05, 4.61, 48.28], [-1.2, 3.72, 48.31], [-2.27, 4.6, 46.29], [2.15, 3.71, 46.29], [1.06, 4.6, 44.29], [-1.18, 3.71, 44.29], [-2.27, 4.6, 42.29], [2.15, 3.71, 42.29], [1.06, 4.6, 40.29], [-1.18, 3.71, 40.29], [-2.27, 4.6, 38.28], [2.15, 3.71, 38.28], [1.06, 4.6, 36.28], [-1.18, 3.71, 36.28], [-2.22, 4.6, 34.21], [2.12, 3.69, 34.32], [1.2, 4.67, 32.27], [-1.08, 3.77, 32.13], [-2.62, 4.72, 30.42], [-5.92, 10.58, 30.66]], "relaxed_positions_A": [[-1.49, 10.86, 7.94], [-3.52, 12.74, 8.63], [-4.31, 6.54, 9.57], [-2.17, 11.75, 9.08], [-5.6, 6.2, 9.82], [-3.75, 7.59, 10.28], [-2.9, 11.06, 10.48], [-1.25, 9.41, 10.76], [-2.23, 10.25, 11.46], [-4.48, 8.53, 11.51], [-3.24, 9.44, 12.19], [-1.5, 11.01, 12.49], [-0.73, 7.6, 12.73], [-3.45, 12.81, 12.99], [-4.45, 6.8, 13.72], [-6.67, 5.1, 13.72], [-5.44, 6.01, 14.45], [-3.71, 7.6, 14.71], [-2.96, 11.01, 14.95], [-1.23, 9.41, 15.21], [-2.22, 10.21, 15.94], [-4.45, 8.51, 15.94], [-3.22, 9.41, 16.68], [-1.49, 11.01, 16.94], [-0.73, 7.6, 17.18], [-3.46, 12.81, 17.43], [-4.45, 6.8, 18.17], [-2.22, 11.91, 18.17], [-5.44, 6.01, 18.9], [-3.71, 7.6, 19.16], [-2.96, 11.01, 19.4], [-1.23, 9.41, 19.66], [-2.22, 10.21, 20.39], [-4.45, 8.51, 20.39], [-3.22, 9.41, 21.13], [-1.49, 11.01, 21.38], [-0.73, 7.6, 21.62], [-3.46, 12.81, 21.88], [-4.45, 6.79, 22.61], [-6.68, 5.1, 22.62], [-5.45, 6.0, 23.34], [-3.69, 7.55, 23.62], [-3.0, 11.07, 23.87], [-1.19, 9.61, 24.11], [-2.26, 10.31, 24.89], [-4.39, 8.47, 24.84], [-3.2, 9.39, 25.56], [-1.64, 11.12, 25.91], [-0.73, 7.75, 25.95], [-7.77, 6.31, 26.64], [-4.53, 6.47, 26.86], [-2.35, 11.81, 27.33], [-5.36, 5.89, 27.78], [-3.1, 10.94, 28.45], [-5.94, 10.86, 7.94], [0.92, 5.93, 8.63], [-4.31, 13.34, 9.57], [2.28, 4.95, 9.08], [3.29, 6.2, 9.82], [-8.19, 7.59, 10.28], [1.55, 4.26, 10.48], [-5.69, 9.41, 10.76], [2.21, 3.44, 11.46], [-0.03, 1.73, 11.51], [1.21, 2.64, 12.19], [-5.95, 11.01, 12.49], [-5.18, 7.6, 12.73], [0.99, 6.01, 12.99], [0.0, 0.0, 13.72], [2.22, 5.1, 13.72], [3.46, 6.01, 14.45], [-8.16, 7.6, 14.71], [1.49, 4.2, 14.95], [-5.68, 9.41, 15.21], [2.22, 3.4, 15.94], [0.0, 1.7, 15.94], [1.23, 2.6, 16.68], [-5.94, 11.01, 16.94], [-5.18, 7.6, 17.18], [0.99, 6.01, 17.43], [0.0, 0.0, 18.17], [2.22, 5.1, 18.17], [3.46, 6.01, 18.9], [-8.16, 7.6, 19.16], [1.49, 4.2, 19.4], [-5.68, 9.41, 19.66], [2.22, 3.4, 20.39], [0.0, 1.7, 20.39], [1.23, 2.6, 21.13], [-5.94, 11.01, 21.38], [-5.18, 7.6, 21.62], [0.99, 6.01, 21.88], [4.43, 6.79, 22.61], [2.21, 5.08, 22.6], [3.43, 5.99, 23.33], [-8.19, 7.56, 23.62], [1.48, 4.09, 23.75], [-5.64, 9.32, 24.1], [-6.65, 10.16, 24.78], [0.02, 1.7, 24.84], [1.29, 2.53, 25.53], [-5.98, 11.05, 25.69], [-5.07, 7.52, 26.1], [1.17, 6.36, 26.19], [4.24, 6.56, 26.82], [2.02, 4.99, 26.96], [3.39, 5.83, 27.61], [1.03, 4.09, 27.83], [-1.49, 4.06, 7.94], [-3.52, 5.93, 8.63], [0.14, 6.54, 9.57], [-2.17, 4.95, 9.08], [-1.15, 6.2, 9.82], [0.7, 7.59, 10.28], [-2.9, 4.26, 10.48], [-1.25, 2.6, 10.76], [-2.23, 3.44, 11.46], [-0.03, 8.53, 11.51], [-3.24, 2.64, 12.19], [-1.5, 4.21, 12.49], [-0.73, 0.8, 12.73], [-3.45, 6.01, 12.99], [0.0, 6.8, 13.72], [-2.22, 5.1, 13.72], [-0.99, 6.01, 14.45], [0.73, 7.6, 14.71], [-2.96, 4.2, 14.95], [-1.23, 2.6, 15.21], [-2.22, 3.4, 15.94], [0.0, 8.51, 15.94], [-3.22, 2.6, 16.68], [-1.49, 4.2, 16.94], [-0.73, 0.8, 17.18], [-3.46, 6.01, 17.43], [0.0, 6.8, 18.17], [-2.22, 5.1, 18.17], [-0.99, 6.01, 18.9], [0.73, 7.6, 19.16], [-2.96, 4.2, 19.4], [-1.23, 2.6, 19.66], [-2.22, 3.4, 20.39], [0.0, 8.51, 20.39], [-3.22, 2.6, 21.13], [-1.49, 4.2, 21.38], [-0.73, 0.8, 21.62], [-3.46, 6.01, 21.88], [0.01, 6.82, 22.61], [-2.2, 5.13, 22.61], [-0.97, 6.03, 23.34], [0.73, 7.69, 23.56], [-2.91, 4.24, 23.85], [-1.2, 2.64, 24.15], [-2.17, 3.48, 24.88], [0.04, 8.67, 24.74], [-3.19, 2.68, 25.57], [-1.46, 4.29, 25.84], [-0.75, 0.81, 26.08], [-3.25, 6.09, 26.62], [-0.08, 6.71, 26.59], [-2.04, 5.0, 27.29], [-0.78, 6.13, 27.6], [-2.34, 4.04, 28.56], [-5.84, 4.74, 52.11], [-3.48, 10.5, 52.78], [-4.38, 11.3, 50.62], [-4.41, 3.6, 50.52], [-5.51, 4.52, 48.52], [-3.32, 10.44, 48.55], [-4.39, 11.32, 46.54], [-4.41, 3.62, 46.54], [-5.5, 4.51, 44.53], [-3.3, 10.42, 44.53], [-4.39, 11.32, 42.53], [-4.41, 3.62, 42.53], [-5.5, 4.51, 40.53], [-3.3, 10.42, 40.53], [-4.39, 11.32, 38.52], [-4.41, 3.62, 38.52], [-5.5, 4.51, 36.52], [-3.3, 10.42, 36.52], [-4.42, 11.34, 34.55], [-4.38, 3.61, 34.53], [-5.49, 4.45, 32.53], [-3.29, 10.4, 32.59], [-4.54, 11.57, 30.9], [-4.72, 3.66, 30.36], [-1.4, 1.34, 52.11], [0.97, 7.1, 52.78], [0.07, 7.9, 50.62], [0.04, 0.2, 50.52], [-1.06, 1.12, 48.52], [1.13, 7.03, 48.55], [0.06, 7.92, 46.54], [0.04, 0.22, 46.54], [-1.05, 1.11, 44.53], [1.15, 7.02, 44.53], [0.06, 7.92, 42.53], [0.04, 0.22, 42.53], [-1.05, 1.11, 40.53], [1.15, 7.02, 40.53], [0.06, 7.92, 38.52], [0.04, 0.22, 38.52], [-1.05, 1.11, 36.52], [1.15, 7.02, 36.52], [0.08, 7.92, 34.52], [-0.0, 0.24, 34.48], [-1.03, 1.14, 32.4], [1.16, 7.01, 32.49], [-0.34, 8.11, 30.94], [-0.0, 0.34, 30.29], [-3.62, 8.14, 52.11], [-5.7, 7.1, 52.78], [-6.61, 7.9, 50.62], [-2.19, 7.01, 50.52], [-3.28, 7.92, 48.52], [-5.54, 7.03, 48.55], [-6.61, 7.92, 46.54], [-2.18, 7.02, 46.54], [-3.27, 7.92, 44.53], [-5.52, 7.02, 44.53], [-6.61, 7.92, 42.53], [-2.18, 7.02, 42.53], [-3.27, 7.92, 40.53], [-5.52, 7.02, 40.53], [-6.61, 7.92, 38.52], [-2.18, 7.02, 38.52], [-3.27, 7.92, 36.52], [-5.52, 7.02, 36.52], [-6.63, 7.93, 34.55], [-2.18, 7.03, 34.5], [-3.27, 7.9, 32.47], [-5.49, 6.96, 32.6], [-6.83, 8.15, 31.01], [-2.44, 7.11, 30.28], [0.83, 4.74, 52.11], [-1.25, 3.7, 52.78], [-2.16, 4.49, 50.62], [2.26, 3.6, 50.52], [1.16, 4.52, 48.52], [-1.09, 3.63, 48.55], [-2.16, 4.51, 46.54], [2.26, 3.62, 46.54], [1.17, 4.51, 44.53], [-1.07, 3.62, 44.53], [-2.16, 4.51, 42.53], [2.26, 3.62, 42.53], [1.17, 4.51, 40.53], [-1.07, 3.62, 40.53], [-2.16, 4.51, 38.52], [2.26, 3.62, 38.52], [1.17, 4.51, 36.52], [-1.07, 3.62, 36.52], [-2.13, 4.52, 34.49], [2.22, 3.63, 34.51], [1.2, 4.5, 32.44], [-1.09, 3.64, 32.42], [-2.55, 4.67, 30.72], [-6.64, 10.49, 30.39]], "largest_force_eV_per_A": 0.046}, "notes_on_the_results": {"warnings": ["BAsO₄'s bare levels, and so the dipole, are those of its partly filled plane, and may be far from a real surface's. So may the line-up, where the crystals hardly bond."]}, "run_times": ["structure search with the learned potential PET-MAD and D3 (258 atoms): 888 s on 16 vCPUs (AMD EPYC).", "r²SCAN+rVV10 potentials and edges of a bulk crystal in our DFT code, 2 runs (2 to 6 atoms): 5 to 9 s each on 16 vCPUs (AMD EPYC, Intel Xeon).", "HSE06 band edges of a bulk crystal in our DFT code, 2 runs (2 to 6 atoms): 11 to 12 s each on 16 vCPUs (Intel Xeon).", "r²SCAN+rVV10 relaxation of a slab in our DFT code, 3 runs (96 to 258 atoms): 212 to 2,333 s each on 16 vCPUs (Intel Xeon).", "r²SCAN+rVV10 single point of a slab in our DFT code, 3 runs (96 to 258 atoms): 119 to 558 s each on 16 vCPUs (Intel Xeon)."]}